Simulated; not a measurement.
{"property": "how strain changes a point defect's energies", "host": "α-Al2O3", "formula": "Al2O3", "defect": "Si on a site of Al paired with Y on a site of Al", "symbol": "Si_Al–Y_Al", "method": "Plane-wave PAW DFT, in a supercell of 190 sites with one k-point away from Γ, Gaussian smearing of 0.01 eV and no symmetry, at 0 K and without vibrations, dispersion or spin–orbit coupling. Each charge starts from its own lowest site, structure and spin, which a search of many sites, rebonded shapes and random moves had found in r²SCAN and HSE06, without strain and with an older build. HSE06 relaxed the atoms to 0.005 eV/Å without strain, and to 0.01 at each strain of the series. DD-r²SCAN and r²SCAN each moved the atoms again, without strain. Each method has its own lattice and elastic constants, and its cutoff's middle is 510 eV in HSE06, 570 eV in DD-r²SCAN and 570 eV in r²SCAN. DD-r²SCAN is a dielectric-dependent global hybrid on r²SCAN, whose 32.2% of exact exchange is the inverse of r²SCAN's optical permittivity. G₀W₀ gives only the slope of the host's gap, on r²SCAN's orbitals and lattice and among 4×4×4 k-points. Each relaxed cell was searched for lower electronic states. A strained one starts from the unstrained structure and magnetic order, so another form may come lower under strain. Dipoles come from the stress less the perfect supercell's, averaged over the defect's own symmetry. Charged formation energies have Kumagai and Oba's correction, with r²SCAN's static permittivity and its slope in the strain. Their dipoles take the band edge's own slope, in place of the program's estimated offset.", "known_error": "Against measurements, and as a share of their mean size, HSE06 missed the volumes of 12 dopants in Si, Ge, GaAs and diamond by 20% on average, the pressure shifts of 16 levels in Si, Ge, GaAs and InP by 19%, and the traceless dipoles of 6 defects in Si and diamond by 26%, with every clear sign right. Most of those levels' shifts are largely the band's own. No other host was checked, and so no oxide or nitride.", "definitions": "Strain and stress are positive in tension. The conventional cell's a lies along x and its b in the plane of x and y, and tensors are listed as xx, yy, zz, yz, xz and xy. The elastic dipole is minus the formation energy's slope in the strain, with the atoms' chemical potentials fixed. The relaxation volume is that energy's slope in the pressure, where 1 Å³ is 6.24 meV/GPa. It's the crystal's change of volume at a fixed number of sites. An atom's listed neighbours are only its nearest, and may leave out bonds that are over about a tenth longer. A charged defect's values depend on where its electrons go, and have the Fermi level tied to the valence band's top unless they name the conduction band. Where a strain splits either edge, dipoles and slopes take its mean, while the series takes the highest valence state and the lowest conduction one. Under biaxial strain the crystal is a film on the named plane with a free face, and under uniaxial stress a bar along the named direction with free sides, both by linear elasticity. The values hold only for the printed form and its copies under the host's symmetry. Any form on an unlike site or along an unlike bond wasn't strained, though it can lie close in energy and have slopes of the other sign.", "notes": ["By the search it can also take the charge -3, at which it wasn't strained."], "host_crystal": {"space_group": "R-3c", "a_b_c_Å": {"HSE06": [4.753, 4.753, 12.98], "DD-r²SCAN": [4.719, 4.719, 12.89], "r²SCAN": [4.759, 4.759, 12.996]}, "volume_per_atom_Å3": {"HSE06": 8.46, "DD-r²SCAN": 8.29, "r²SCAN": 8.5}, "bulk_modulus_GPa": {"HSE06": 258, "DD-r²SCAN": 277, "r²SCAN": 255}, "elastic_constants_in_HSE06_GPa": {"C11": 500, "C12": 166, "C13": 121, "C14": 21, "C24": -21, "C33": 503, "C44": 150, "C56": 21, "C66": 167}, "band_gap_eV": {"HSE06": 8.17, "DD-r²SCAN": 10.51, "r²SCAN": 7.15}, "gap_under_pressure_meV_per_GPa": {"HSE06": 51.3, "DD-r²SCAN": 50.2, "r²SCAN": 49.6, "G₀W₀": 56.8}, "dipole_to_add_per_unit_charge_for_the_conduction_band_in_HSE06_eV": [17.6, 17.6, 5.3, 0.0, 0.0, 0.0]}, "states": [{"charge": 1, "net_spin_μB": 0, "structure_in_HSE06": {"point_group_within_0.1_Å": "3", "in_words": "One Si has 6 O at 1.78 to 1.85 Å, and lies on a site of Al, which in the perfect crystal has 6 neighbours at a mean 1.91 Å. One Y has 3 O at 2.05 Å, 3 O at 2.33 Å, 1 Si at 2.95 Å and 3 Al at 2.96 Å, and lies 0.40 Å from a site of Al, which in the perfect crystal has 6 neighbours at a mean 1.91 Å. The host's other largest moves are O by 0.34 Å, O by 0.34 Å and O by 0.34 Å.", "nearest_atoms_Å": ["Si 0.00 0.00 -1.48", "Y 0.00 0.00 1.48", "O 1.55 0.09 -2.36", "O -0.69 -1.39 -2.36", "O -0.85 1.29 -2.36", "O 0.76 -1.24 -0.34", "O -1.46 -0.04 -0.34", "O 0.69 1.28 -0.34", "O -0.90 1.78 1.94", "O -1.09 -1.67 1.94", "O 1.99 -0.11 1.94", "Al -0.03 2.82 0.57", "Al -2.42 -1.43 0.57", "Al 2.45 -1.38 0.57"]}, "Bader_charges_and_volumes_in_HSE06": "Si +3.30 e and 2.7 Å³; Y +2.21 e and 10.8 Å³; the perfect host's Al +2.59 e and 3.1 Å³; the perfect host's O -1.72 e and 12.0 Å³", "elastic_dipole_eV": {"HSE06": [16.5, 16.5, 14.0, 0.0, 0.0, 0.0], "DD-r²SCAN": [17.9, 17.9, 14.0, 0.0, 0.0, 0.0], "r²SCAN": [16.9, 16.9, 13.8, 0.0, 0.0, 0.0]}, "relaxation_volume_Å3": {"HSE06": 9.7, "DD-r²SCAN": 9.6, "r²SCAN": 9.9}, "relaxation_volume_with_the_Fermi_level_at_the_conduction_band_Å3": {"HSE06": 17.9, "DD-r²SCAN": 17.6, "r²SCAN": 17.9}, "slopes_of_the_formation_energy": {"meV_per_%_of_biaxial_strain": {"(0 0 1)": {"HSE06": -263, "DD-r²SCAN": -291, "r²SCAN": -274}}, "meV_per_%_of_strain_under_uniaxial_stress": {"[1 0 0]": {"HSE06": -92, "DD-r²SCAN": -103, "r²SCAN": -97}}}}, {"charge": -1, "net_spin_μB": 0, "structure_in_HSE06": {"point_group_within_0.1_Å": "3", "in_words": "One Y has 6 O at 2.14 to 2.22 Å, 1 Si at 2.60 Å and 3 Al at 2.89 to 2.90 Å, and lies 0.31 Å from a site of Al, which in the perfect crystal has 6 neighbours at a mean 1.91 Å. One Si has 3 O at 1.75 Å, and lies 0.27 Å from a site of Al, which in the perfect crystal has 6 neighbours at a mean 1.91 Å. The host's other largest moves are O by 0.48 Å, O by 0.48 Å and O by 0.48 Å.", "nearest_atoms_Å": ["Y 0.00 0.00 -1.30", "Si 0.00 0.00 1.30", "O -0.71 1.45 1.99", "O -0.90 -1.34 1.99", "O 1.61 -0.11 1.99", "O 0.96 -1.67 -0.38", "O -1.93 0.01 -0.38", "O 0.97 1.67 -0.38", "O 1.86 0.15 -2.51", "O -0.80 -1.68 -2.51", "O -1.06 1.53 -2.51", "Al -2.51 1.44 -1.18", "Al 0.01 -2.89 -1.18", "Al 2.50 1.45 -1.18"]}, "Bader_charges_and_volumes_in_HSE06": "Y +2.10 e and 10.8 Å³; Si +1.90 e and 7.6 Å³", "elastic_dipole_eV": {"HSE06": [42.9, 42.9, 29.2, 0.0, 0.0, 0.0], "DD-r²SCAN": [45.7, 45.7, 31.2, 0.0, 0.0, 0.0], "r²SCAN": [43.0, 43.0, 28.9, 0.0, 0.0, 0.0]}, "relaxation_volume_Å3": {"HSE06": 23.6, "DD-r²SCAN": 23.5, "r²SCAN": 23.8}, "relaxation_volume_with_the_Fermi_level_at_the_conduction_band_Å3": {"HSE06": 15.4, "DD-r²SCAN": 15.4, "r²SCAN": 15.9}, "slopes_of_the_formation_energy": {"meV_per_%_of_biaxial_strain": {"(0 0 1)": {"HSE06": -717, "DD-r²SCAN": -764, "r²SCAN": -723}}, "meV_per_%_of_strain_under_uniaxial_stress": {"[1 0 0]": {"HSE06": -251, "DD-r²SCAN": -270, "r²SCAN": -255}}}}], "levels": [{"transition": "(+1/-1)", "above_the_valence_band_eV": {"HSE06": 6.68, "DD-r²SCAN": 8.02, "r²SCAN": 5.88}, "growth_of_its_distance_from_the_valence_band_meV_per_GPa": {"HSE06": 43, "DD-r²SCAN": 43, "r²SCAN": 43}, "growth_of_its_distance_from_the_conduction_band_meV_per_GPa": {"HSE06": 8, "DD-r²SCAN": 7, "r²SCAN": 6}}], "agreement_of_the_methods": "Each of the defect's volumes and slopes has 3 methods. Of the 10 that aren't close to zero, they agree on every sign, and their range is a median 5% of the largest size. They agree on the order of the charges' volumes.", "series_in_HSE06": {"hydrostatic_pressure": {"volume_change_%": [-1.5, 0.0, 1.5], "pressure_GPa": [3.99, 0.0, -3.74], "band_gap_eV": [8.369, 8.17, 7.973], "charge_+1": {"change_in_formation_energy_meV": [235, 0, -231], "the_same_at_the_conduction_band_meV": [434, 0, -428], "mean_distance_from_Si_to_its_6_nearest_O_Å": [1.809, 1.817, 1.824], "mean_distance_from_Y_to_its_3_nearest_O_Å": [2.036, 2.046, 2.055]}, "charge_-1": {"change_in_formation_energy_meV": [575, 0, -565], "mean_distance_from_Y_to_its_6_nearest_O_Å": [2.169, 2.179, 2.189], "mean_distance_from_Si_to_its_3_nearest_O_Å": [1.749, 1.755, 1.76]}, "(+1/-1)_above_the_valence_band_eV": [6.85, 6.68, 6.513]}, "biaxial_strain_on_(0 0 1)": {"strain_%": [-2.0, -1.0, 0.0, 1.0, 2.0], "stress_GPa": [-13.01, -6.29, 0.0, 5.88, 11.37], "volume_change_per_unit_strain": 1.52, "band_gap_eV": [8.594, 8.408, 8.17, 7.843, 7.519], "rise_of_the_valence_top_beyond_its_mean_slope_meV": [222, 88, 0, -2, -6], "charge_+1": {"change_in_formation_energy_meV": [770, 356, 0, -259, -512], "the_same_at_the_conduction_band_meV": [1194, 594, 0, -586, -1163], "mean_distance_from_Si_to_its_6_nearest_O_Å": [1.8, 1.808, 1.817, 1.825, 1.833], "mean_distance_from_Y_to_its_3_nearest_O_Å": [2.023, 2.034, 2.046, 2.058, 2.07]}, "charge_-1": {"change_in_formation_energy_meV": [1228, 634, 0, -711, -1410], "mean_distance_from_Y_to_its_6_nearest_O_Å": [2.154, 2.166, 2.179, 2.191, 2.203], "mean_distance_from_Si_to_its_3_nearest_O_Å": [1.734, 1.744, 1.755, 1.765, 1.776]}, "(+1/-1)_above_the_valence_band_eV": [6.909, 6.819, 6.68, 6.454, 6.23]}, "uniaxial_stress_along_[1 0 0]": {"strain_%": [-1.0, 0.0, 1.0], "stress_GPa": [-4.3, 0.0, 4.23], "volume_change_per_unit_strain": 0.53, "band_gap_eV": [8.242, 8.17, 8.053], "rise_of_the_valence_top_beyond_its_mean_slope_meV": [40, 0, 0], "charge_+1": {"change_in_formation_energy_meV": [131, 0, -94], "the_same_at_the_conduction_band_meV": [203, 0, -211], "mean_distance_from_Si_to_its_6_nearest_O_Å": [1.814, 1.817, 1.819], "mean_distance_from_Y_to_its_3_nearest_O_Å": [2.042, 2.046, 2.05]}, "charge_-1": {"change_in_formation_energy_meV": [210, 0, -252], "mean_distance_from_Y_to_its_6_nearest_O_Å": [2.174, 2.179, 2.183], "mean_distance_from_Si_to_its_3_nearest_O_Å": [1.751, 1.755, 1.758]}, "(+1/-1)_above_the_valence_band_eV": [6.719, 6.68, 6.601]}}, "run_times": ["HSE06 relaxation and search for lower states of the perfect supercell, in the DFT code (190 atoms): 35 s on one H200.", "HSE06 relaxation and search for lower states, in the DFT code, 2 runs (190 atoms): 26 to 27 s each on one H100.", "HSE06 relaxations and searches for lower states under strain of the perfect supercell, in the DFT code (190 atoms): 43 s on one H100.", "HSE06 relaxations and searches for lower states under strain of the perfect supercell, in the DFT code, 2 runs (190 atoms): 41 to 74 s each on one H200.", "HSE06 relaxations and searches for lower states under strain, in the DFT code, 2 runs (190 atoms): 168 to 171 s each on one H100.", "DD-r²SCAN relaxation and search for lower states of the perfect supercell, in the DFT code (190 atoms): 36 s on one H200.", "DD-r²SCAN relaxation and search for lower states, in the DFT code, 2 runs (190 atoms): 39 to 45 s each on one H100.", "r²SCAN relaxation and search for lower states of the perfect supercell, in the DFT code (190 atoms): 118 s on 8 vCPUs (AMD EPYC).", "r²SCAN relaxation and search for lower states, in the DFT code, 2 runs (190 atoms): 179 to 268 s each on 8 vCPUs (AMD EPYC 9755)."]}